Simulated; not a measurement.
{"film": "amorphous InGaZnO₄ of low density (5.24 g/cm³)", "defect": "one F in place of an O", "series": "F atoms in place of O in amorphous InGaZnO₄ of low density (5.24 g/cm³), from site to site", "method": "Plane-wave PAW DFT in our DFT code, at the one k-point (¼, ¼, ¼) and at the film's own fixed lattice. r²SCAN found the structures, with the middle of a smooth cutoff at 330 eV in the searches and then at 540 eV. HSE06, DD-PBE0 and HISS are single points at those structures, at 510 eV. DD-PBE0 has 1/ε∞ = 0.307 of exact exchange, by the film's calculated ε∞, and HISS is a double range-separated hybrid. An even number of electrons was relaxed without spin, and then tested for a lower magnetic state in r²SCAN, but not in the hybrids. \"HSE06, relaxed\" is no single point, but has each structure converged again in HSE06. At each charge DFT relaxed starting structures about the site. Where a first round of those gave a form of the wanted sort, with an even number of electrons, a learned potential proposed more. The lowest form of that sort was taken, which needn't be the lowest in the cell. Where hops were searched, it then settled, step by step, into any lower minimum that it reaches with its charge kept, either over less than 0.2 eV or, if that minimum is no hop away, by a way no higher than its lowest hop. The film wasn't annealed about it. At +1 it's the ion F⁻ at the chosen O's site, or within 2.5 Å of it. At −1, r²SCAN searched for a form that traps two further electrons on metals, of which one lies within 4.2 Å of that site or of the ion. Where there is none, or the level (+1/−1) lies over the conduction edge, it's a shallow donor as far as this search shows, and any such trap is at most metastable. Its starts had the ion at or beside its site, so that form and level are for an ion that has had no time to diffuse away. Parting into a neutral vacancy and a distant ion is often lower, and is estimated apart, where both were calculated. That adds the vacancy's formation energy to that of the added ion that is its cell's lowest in r²SCAN, with no interaction or barrier. Charge 0 wasn't searched, since all three traps of one electron that we tested gave it to the band in a larger cell. A hop moves the defect by over 1.5 Å, or changes which anions are bonded to each other. It keeps its charge all the way, and in r²SCAN has a barrier back of at least 0.15 eV. Ways on which the charge leaves for a band weren't aimed at, and don't count. A move of under 2.5 Å counts only if the ion both loses a metal and gains one. Changing places with an O was hardly searched. A hop may only cross the void that it's in, and leaving that can take several times as much, so the lowest doesn't show how mobile it is. Its hops were aimed at places between the film's atoms. Most leave its own site vacant, though an O may move in. Those by way of a second vacancy, which may be far lower, weren't searched. A hop's barrier is r²SCAN's highest saddle over the start, with no zero-point energy or correction for images. Where it has several, those within 0.1 eV of that one were tested too, and some lower ones, as where its prefactor is large. Its rate adds the waiting time over any of them that lengthens the wait by a quarter or more in some method. An untested one may still be the slowest. A rate is along that one way, and counts no time in any minimum but the start. A hop's end may fall further. A single hop may be undone, so these aren't the activation energies of diffusion. Climbing-image nudged elastic bands (NEBs) ran towards the likeliest neighbouring minima. A saddle was sought at each hump, and any that converged was relaxed down both sides, until saddles, or NEBs with no hump, joined the two ends, or a few rounds had run. The lowest hops found are given, with each sort of end in turn. Rates are from harmonic transition-state theory with quantum modes and no thermal expansion, times Skodje and Truhlar's tunnelling factor for a parabolic barrier. A prefactor is one saddle's rate divided by exp(−barrier/kT), so it includes the zero-point energy, which the barrier leaves out. Every method's rate has r²SCAN's prefactor, in which any other mode within 15 cm⁻¹ of zero counts as 15. The modes are the whole cell's, at the lower cutoff. Structures and charges are r²SCAN's. A way that was still unjoined after a few rounds of NEBs was dropped, unless those put it under every joined hop, in which case more were run. In, Ga and Zn count as bonded to O, F or N within 2.65, 2.35 and 2.5 Å, and to Cl within 0.35 more. Two anions are bonded within 2.1 Å, or 2.3 with Cl. A metal's count of O leaves out an added O₂. Its bond to O is broken or made if it passes that length by 0.15 Å on both sides.", "film's_making": "The film is modelled by 8 cubic, periodic and stoichiometric cells of 168 atoms, with no surface and no hydrogen of their own. A learned potential cooled each from a melt, at 10 K/ps from 1,900 to 700 K, in a swollen box that it then released, which left it less dense, with wider voids. r²SCAN relaxed the cells to zero pressure, though a cube keeps a shear stress of about 1 GPa, and aged them: it put a vacancy (neutral, and +2) or a proton at each O, or a hydride beside each metal atom, relaxed, undid that and relaxed again, and kept any form that was over 0.04 eV lower with no O–O or metal–metal bond. A wider search can still find lower ones. A sputtered or ALD film isn't made so, and its structure may differ.", "known_errors": "At 14 sites of seven such defects in two compositions, r²SCAN's search was repeated with about twice the starts and paths. Two, of F and Cl in an O's place, found lower starts and hadn't ended. Of the others' 14 lowest barriers, eight stayed within 0.05 eV, and six fell, by 3 to 23%, so a lower hop is often missed. Converged again in cells four times as large, in r²SCAN at the lower cutoff, 13 barriers moved by 0.06 eV (root mean square; 4% of their mean), and one of them by about 20%. Another, which moves 26 atoms, didn't converge there. At the same structures, 94 r²SCAN barriers, none of them O₂'s, differed in VASP by 0.05 eV (root mean square; 4% of their mean), and the oxide ion's by 9%. Against the RPA at the same structures, 131 barriers of F, Cl, N₂ and the oxide ion differed by 8% in r²SCAN, 4% in HSE06, 5% in DD-PBE0 and 14% in HISS (root mean squares, over their mean of 1.3 eV). These defects' prefactors weren't tested, and nor was the harmonic approximation.", "lab_check": "We know of no measured barrier or rate that is surely this defect's, so these values are unchecked.", "cell": {"atoms": "In24 Ga24 Zn24 O96", "side_Å": 13.43, "film's_density_g/cm³": 5.24}, "site": "cell 7, site 142 (Ga2Zn2), an O that was chosen at random, apart from its cell's others", "charges": [{"charge": "+1", "start": {"it_is": "a fluoride ion", "its_anions": [{"atom": "F", "its_metals_(and_how_many_O_each_has)": "Ga at 1.92 Å (3 O), Zn at 2.13 Å (3 O), Zn at 2.21 Å (3 O)", "Bader_charge_e": -0.79}]}, "search": "36 relaxations at neighbouring places, 30 NEBs and 28 saddles, some of which may be the same", "hops": [{"hop": "F moves to another place", "its_move_Å": 2.78, "its_metals": {"kept": "Zn", "lost": "GaZn", "gained": "In"}, "from_its_site_at_the_start_and_the_end_Å": [0.3, 2.8], "an_O_ends_within_1_Å_of_where_it_was": false, "saddles_on_the_way": 2, "film's_change": {"furthest_move": "F by 2.78 Å", "move_over_0.5_Å": "1 F, 1 Zn, 1 In and 1 Ga", "bonds_broken": "1 In–O and 2 Zn–O", "bonds_made": "1 Ga–O and 2 Zn–O"}, "saddle": {"its_unstable_mode_moves_most": "F", "its_anions": [{"atom": "F", "its_metals_(and_how_many_O_each_has)": "Zn at 1.89 Å (2 O)", "Bader_charge_e": -0.8}], "atoms_within_3.5_Å_of_the_moving_F_xyz": "F 0.00 0.00 0.00; Zn -1.49 0.84 -0.81; Ga 0.68 0.22 2.61; O -2.70 -0.30 0.08; O 1.99 -0.64 1.75; In -1.71 -1.90 0.97; O -0.85 -0.81 2.54; Zn 3.04 -0.13 0.23; O 1.21 2.09 -2.15; O 2.81 -0.47 -1.63", "imaginary_wavenumber_cm⁻¹": 102}, "end": {"it_is": "a fluoride ion", "its_anions": [{"atom": "F", "its_metals_(and_how_many_O_each_has)": "Zn at 2.02 Å (3 O), In at 2.26 Å (4 O)", "Bader_charge_e": -0.8}]}, "end_over_the_start_eV": {"r²SCAN": 0.39, "HSE06": 0.36, "DD-PBE0": 0.39, "HISS": 0.42, "HSE06, relaxed": 0.36}, "barrier_eV": {"r²SCAN": 0.82, "HSE06": 0.75, "DD-PBE0": 0.79, "HISS": 0.81, "HSE06, relaxed": 0.75}, "barrier's_range_across_methods": {"eV": 0.07, "percent_of_their_mean": 8}, "zero-point_change_eV": -0.02, "rates": {"100 °C": {"prefactor_THz": 67.0, "log10_of_the_rate_per_second": {"r²SCAN": 2.8, "HSE06": 3.6, "DD-PBE0": 3.2, "HISS": 2.9, "HSE06, relaxed": 3.7}, "range_in_decades": 0.9}, "250 °C": {"prefactor_THz": 67.0, "log10_of_the_rate_per_second": {"r²SCAN": 5.9, "HSE06": 6.6, "DD-PBE0": 6.2, "HISS": 6.0, "HSE06, relaxed": 6.6}, "range_in_decades": 0.6}, "400 °C": {"prefactor_THz": 67.0, "log10_of_the_rate_per_second": {"r²SCAN": 7.7, "HSE06": 8.2, "DD-PBE0": 7.9, "HISS": 7.8, "HSE06, relaxed": 8.2}, "range_in_decades": 0.5}}}], "barriers_of_the_other_hops_that_were_found,_in_r²SCAN_at_the_lower_cutoff_eV": [1.41, 2.1, 2.14, 2.23, 2.4, 3.16]}], "note_on_the_runs": "A run of rough relaxations has up to four, with the time of all and the steps of the longest.", "run_times": ["rough r²SCAN relaxations of a search, in our DFT code, 10 runs (168 atoms): 868 to 3,026 s each on 4 vCPUs (AMD EPYC, AMD EPYC 9755, Intel Xeon).", "rough r²SCAN bands, with their saddles and descents, in our DFT code, 30 runs (168 atoms): 395 to 5,178 s each on 4 vCPUs (AMD EPYC, AMD EPYC 9755, Intel Xeon).", "r²SCAN saddle search and single point, in our DFT code (168 atoms): 336 s on 8 vCPUs (AMD EPYC 9755).", "single points in HSE06, DD-PBE0, HISS, with the search for lower states, in our DFT code, 2 runs (168 atoms): 42 to 44 s each on one H100.", "HSE06 saddle search and single point, in our DFT code (168 atoms): 32 s on one H100.", "r²SCAN relaxation and single point, in our DFT code (168 atoms): 429 s on 8 vCPUs (Intel Xeon).", "HSE06 relaxation and single point, in our DFT code (168 atoms): 25 s on one H100.", "the whole cell's rough r²SCAN force constants, by finite differences, in our DFT code, 2 runs (168 atoms): 230 to 232 s each on one H100."]}